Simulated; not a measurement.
{"material": "Pm-3m LaPd₃(100) on I4₁/a HfGeO₄(001)", "family": "metals on semiconductors and insulators", "design": {"substrate": "HfGeO4", "film": "LaPd3", "fit": 1}, "method": "One abrupt interface between two stoichiometric slabs in vacuum, at 0 K, with the film strained to the substrate. Indices are on the axes of each space group's standard setting. Each crystal was relaxed beforehand in r²SCAN+rVV10 in VASP. The learned potential PET-MAD ranked its faces and endings, and with D3 chose the arrangement, and but for magnetic metals and some other magnets set the film's thinning and inner displacements and each slab's far face, which DFT holds as they are. r²SCAN+rVV10 in our DFT code (PAW, 480 eV, dipole correction) relaxed up to 6 Å on each side of the interface, and the same atoms of each slab alone, for up to three pairs of endings. The values are those of the pair with the highest work of separation less the cost of its two cuts, which is the potential's less what the bare slabs gain in DFT. Band edges are those of the unstrained bulk crystals in HSE06, plus any spin–orbit shift from r²SCAN in VASP, lined up by the atoms' potentials in each slab's middle, and followed to the interface along any field there.", "check_against_measurements": {"summary": "The barriers were compared with published measurements on 249 pairs, whatever face was measured and with a pair's two barriers related by its measured gap, and were 0.45 eV off for electrons and 0.53 for holes (root mean square), with the largest misses on wide gaps. Their differences between two substrates under one metal beat predicting none, though for electrons only narrowly without the gaps of over 5 eV, but those between two metals on one substrate didn't: they were 0.44 eV off against 0.38, though 70% of those measured at 0.2 eV or more had the right sign. The works were compared with those of 62 pairs, mostly from liquid drops on ceramics or glass and then raised by 28% (the median by which the solid metals' calculated surface energies exceed their liquids' measured surface tensions), and were 0.76 J/m² too high on average, most of all on nitrides, SiC and diamond, and their differences were worse than predicting none (1.04 against 0.54 J/m²). The dipole is unchecked. Where two metals' barriers were calculated to differ by 0.65 eV or more, the measured difference was typically a third of that, so a ranking of metals is the calculation's, and may not hold in real contacts. The 25 electron barriers that were calculated at 0.6 eV or less, with 1.5 eV or more for holes, were 0.5 eV too low on average. About a fifth of the library was added after this comparison: most of its magnets, ordered alloys and semimetals, every crystal of over 24 atoms, and those with Pr, Nd or a noble gas. Eleven electron barriers with those metals, seven of them Cr's, were then 0.77 eV off, or 0.43 without Cr on BN, which was 2.2 eV too low. Three more were stopped unfinished.", "properties": {"electron barrier": {"bar": "missed, with an error in a change of substrate of 0.63 eV, against a bar of 0.40 and 1.31 for predicting no change", "least_change_taken_as_resolved": "0.65 eV"}, "hole barrier": {"bar": "missed, with an error in a change of substrate of 0.80 eV, against a bar of 0.40 and 1.71 for predicting no change", "least_change_taken_as_resolved": "0.8 eV"}}, "failed": {"a barrier's change between two metals on one substrate": "an error of 0.44 eV, against a bar of 0.40 and 0.38 for predicting no change", "work of separation": "an error in a change of 1.04 J/m², against a bar of 0.45 and 0.54 for predicting no change"}}, "known_limit": "Against measurements of liquid metals on crystals with a gap, this method's works of separation did worse than predicting no change. They are those of ideal, clean faces, and can be many times the measured ones, above all on diamond, SiC and nitrides. Our DFT code often warns that a k-mesh, which is shifted off Γ, lacks the crystal's symmetry. For 107 bulk crystals with that warning, the HSE06 gaps were within 0.1 eV of VASP's. Its effect on the slabs is untested.", "warnings": ["Nothing tests how far the two crystals would react in time, or whether this interface could be grown. Other faces, endings or oxygen contents can give very different values."], "caution": "Some of these results are doubtful; see the notes after them.", "substrate": {"formula": "HfGeO4", "space_group": "I4_1/a", "lattice_lengths_A": [4.846, 4.846, 10.453], "face": "(001)", "cells_in_the_ending": 1, "outer_planes_before_relaxing": "O₂, HfGe at 0.9 Å, O₂ at 1.7 Å, O₂ at 2.6 Å", "on_the_relaxed_bare_face": "each element's outermost atom lies at a depth of 0.0 Å for O, 0.7 Å for Ge and 1.0 Å for Hf", "hse06_gap_eV": 6.24, "r2scan_rvv10_gap_without_spin_orbit_coupling_eV": 5.04, "spin_orbit_coupling_included": true, "bare_ionisation_energy_eV": 8.93, "bare_electron_affinity_eV": 2.69}, "film": {"formula": "LaPd3", "space_group": "Pm-3m", "lattice_lengths_A": [4.184, 4.184, 4.184], "face": "(100)", "cells_in_the_ending": 1, "outer_planes_before_relaxing": "LaPd, Pd₂ at 2.1 Å", "on_the_relaxed_bare_face": "each element's outermost atom lies at a depth of 0.0 Å for La and 0.4 Å for Pd", "note": "The lattice lengths are the unstrained crystal's, and the bare levels the strained film's.", "bare_work_function_eV": 3.1}, "fit": "5 cells of LaPd₃(100) on 4 of HfGeO₄(001), with [02-1] along [100], in 93.9 Å² and 228 atoms; the film is strained by +3.6% and +3.6% in the plane and −3.5% along its normal", "values": {"electron_barrier_eV": 1.05, "hole_barrier_eV": 5.19, "work_of_separation_J_per_m2": 1.81, "shortest_distance_across_A": 2.41, "interface_dipole_eV": -0.64}, "standard_errors": {}, "definitions": {"electron_barrier_eV": "The substrate's conduction edge less the Fermi level.", "hole_barrier_eV": "The Fermi level less the substrate's valence edge.", "work_of_separation_J_per_m2": "The energy to part the interface into two relaxed slabs, with the film still strained.", "shortest_distance_across_A": "The shortest distance between an atom of the substrate and one of the film.", "interface_dipole_eV": "How far joining raises the film's levels against the substrate's, from where a common vacuum level puts them."}, "search": ["the learned potential PET-MAD, with D3's dispersion, relaxed 32 placings of 2 pairs of endings, and has a work of separation of 2.30 J/m² for this one", "HfGeO₄ ends, before relaxing and in one cell of its face, in O₂, HfGe at 0.9 Å, O₂ at 1.7 Å, O₂ at 2.6 Å", "LaPd₃ ends, before relaxing and in one cell of its face, in LaPd, Pd₂ at 2.1 Å"], "other_endings": ["in the same DFT with LaPd₃ ending in Pd₂, LaPd at 2.1 Å, which ranks 0.89 J/m² behind: electron barrier 1.90 eV, hole barrier 4.35 eV, dipole +0.23 eV and work of separation 0.92 J/m², with a bare work function of 4.82 eV for LaPd₃ and Pd–O nearest across (its joined cell's furthest atom, of Pd, moved 0.45 Å)"], "bonding": "shortest distance across 2.41 Å (La–O, the film's atom first); contacts within 1.17 times their covalent radii and 0.7 Å of both atoms' shortest: La–O 10.6 per nm² at 2.41–3.05 Å, Pd–Ge 2.1 per nm² at 2.52–2.56 Å", "structure": {"cell_A": [[9.691, 0.0, 0.0], [0.0, 9.691, 0.0], [0.0, 0.0, 43.2]], "symbols": "O O Hf Ge O O O O Hf Ge O O O O Hf Ge O O O O Hf Ge O O O O Hf Ge O O O O Hf Ge O O O O Hf Ge O O O O Hf Ge O O O O Hf Ge O O O O Hf Ge O O O O Hf Ge O O O O Hf Ge O O O O Hf Ge O O O O Hf Ge O O O O Hf Ge O O O O Hf Ge O O O O Hf Ge O O O O Hf Ge O O O O Hf Ge O O O O Hf Ge O O O O Hf Ge O O O O Hf Ge O O O O Hf Ge O O O O Hf Ge O O O O Hf Ge O O O O Hf Ge O O O O Hf Ge O O O O Hf Ge O O Pd Pd La Pd Pd Pd La Pd Pd Pd La Pd Pd Pd La Pd Pd Pd La Pd Pd Pd La Pd Pd Pd La Pd Pd Pd La Pd Pd Pd La Pd Pd Pd La Pd Pd Pd La Pd Pd Pd La Pd Pd Pd La Pd Pd Pd La Pd Pd Pd La Pd", "substrate_atoms": 168, "positions_from_the_learned_potential_A": [[3.8, 3.6, 6.73], [1.05, 1.24, 6.73], [2.42, 2.42, 7.71], [0.0, 9.69, 7.45], [3.6, 0.88, 8.4], [1.24, 3.97, 8.4], [1.32, 1.58, 9.42], [3.52, 3.27, 9.42], [2.42, 9.69, 10.23], [9.69, 2.42, 10.24], [0.84, 3.73, 11.09], [4.0, 1.12, 11.09], [1.58, 1.12, 12.0], [3.26, 3.72, 12.0], [0.0, 0.0, 12.87], [2.42, 2.42, 12.87], [1.12, 3.26, 13.73], [3.72, 1.58, 13.73], [3.72, 4.01, 14.62], [1.12, 0.84, 14.62], [0.0, 2.42, 15.48], [2.42, 0.0, 15.48], [3.26, 1.3, 16.34], [1.58, 3.54, 16.34], [4.01, 3.54, 17.23], [0.84, 1.3, 17.23], [2.42, 2.42, 18.09], [0.0, 0.0, 18.09], [3.56, 0.83, 19.01], [1.29, 4.0, 18.99], [1.34, 1.63, 19.97], [3.53, 3.25, 19.95], [2.42, 0.0, 20.77], [0.08, 2.59, 20.77], [0.95, 3.9, 21.7], [4.03, 1.06, 21.58], [1.65, 1.19, 22.73], [3.21, 3.55, 23.58], [9.64, 0.17, 23.13], [2.44, 2.0, 24.25], [0.11, 4.22, 25.08], [4.07, 1.1, 24.39], [3.8, 8.45, 6.73], [1.05, 6.09, 6.73], [2.42, 7.27, 7.71], [0.0, 4.84, 7.45], [3.6, 5.72, 8.4], [1.24, 8.81, 8.4], [1.32, 6.42, 9.42], [3.52, 8.11, 9.42], [2.42, 4.84, 10.23], [9.69, 7.27, 10.24], [0.84, 8.58, 11.09], [4.0, 5.96, 11.09], [1.58, 5.97, 12.0], [3.26, 8.57, 12.0], [0.0, 4.85, 12.87], [2.42, 7.27, 12.87], [1.12, 8.11, 13.73], [3.72, 6.43, 13.73], [3.72, 8.85, 14.62], [1.12, 5.68, 14.62], [0.0, 7.27, 15.48], [2.42, 4.85, 15.48], [3.26, 6.15, 16.34], [1.58, 8.39, 16.34], [4.01, 8.39, 17.23], [0.84, 6.15, 17.23], [2.42, 7.27, 18.09], [0.0, 4.85, 18.09], [3.56, 5.69, 18.99], [1.29, 8.86, 19.01], [1.32, 6.44, 19.95], [3.5, 8.06, 19.97], [2.42, 4.85, 20.62], [9.69, 7.35, 20.67], [0.82, 8.63, 21.57], [3.89, 5.8, 21.7], [1.64, 6.14, 23.61], [3.2, 8.49, 22.74], [9.61, 5.15, 23.38], [2.4, 7.7, 24.27], [0.77, 8.6, 24.39], [4.72, 5.47, 25.08], [8.64, 3.6, 6.73], [5.89, 1.24, 6.73], [7.27, 2.42, 7.71], [4.85, 9.69, 7.45], [8.45, 0.88, 8.4], [6.09, 3.97, 8.4], [6.17, 1.58, 9.42], [8.37, 3.27, 9.42], [7.27, 9.69, 10.23], [4.85, 2.42, 10.24], [5.69, 3.73, 11.09], [8.85, 1.12, 11.09], [6.43, 1.12, 12.0], [8.11, 3.72, 12.0], [4.85, 0.0, 12.87], [7.27, 2.42, 12.87], [5.97, 3.26, 13.73], [8.57, 1.58, 13.73], [8.57, 4.01, 14.62], [5.97, 0.84, 14.62], [4.85, 2.42, 15.48], [7.27, 0.0, 15.48], [8.11, 1.3, 16.34], [6.43, 3.54, 16.34], [8.85, 3.54, 17.23], [5.68, 1.3, 17.23], [7.27, 2.42, 18.09], [4.85, 0.0, 18.09], [8.4, 0.84, 18.98], [6.12, 3.99, 19.0], [6.17, 1.57, 19.83], [8.44, 3.32, 19.87], [7.27, 9.69, 20.64], [4.85, 2.34, 20.67], [5.7, 3.57, 21.61], [8.82, 1.29, 21.54], [6.45, 1.06, 22.45], [8.18, 3.78, 22.47], [4.89, 9.52, 23.14], [7.35, 2.39, 23.2], [6.3, 3.26, 24.32], [8.51, 1.5, 24.24], [8.64, 8.45, 6.73], [5.89, 6.09, 6.73], [7.27, 7.27, 7.71], [4.85, 4.84, 7.45], [8.45, 5.72, 8.4], [6.09, 8.81, 8.4], [6.17, 6.42, 9.42], [8.37, 8.11, 9.42], [7.27, 4.84, 10.23], [4.85, 7.27, 10.24], [5.69, 8.58, 11.09], [8.85, 5.96, 11.09], [6.43, 5.97, 12.0], [8.11, 8.57, 12.0], [4.85, 4.85, 12.87], [7.27, 7.27, 12.87], [5.97, 8.11, 13.73], [8.57, 6.43, 13.73], [8.57, 8.85, 14.62], [5.97, 5.68, 14.62], [4.85, 7.27, 15.48], [7.27, 4.85, 15.48], [8.11, 6.15, 16.34], [6.43, 8.39, 16.34], [8.85, 8.39, 17.23], [5.68, 6.15, 17.23], [7.27, 7.27, 18.09], [4.85, 4.85, 18.09], [8.41, 5.7, 19.0], [6.13, 8.85, 18.98], [6.09, 6.37, 19.87], [8.37, 8.12, 19.82], [7.27, 4.85, 20.7], [4.76, 7.1, 20.77], [5.72, 8.4, 21.54], [8.84, 6.12, 21.61], [6.36, 5.92, 22.47], [8.08, 8.63, 22.45], [4.93, 4.54, 23.38], [7.2, 7.3, 23.21], [6.03, 8.19, 24.24], [8.26, 6.44, 24.32], [3.36, 2.92, 36.47], [0.46, 3.89, 36.47], [2.4, 4.86, 34.67], [1.42, 1.95, 34.54], [3.36, 2.92, 32.58], [0.46, 3.89, 32.58], [2.39, 4.86, 30.6], [1.47, 1.95, 30.65], [3.33, 2.96, 28.61], [0.61, 3.86, 28.52], [2.41, 4.84, 25.97], [1.64, 1.91, 26.6], [5.3, 8.74, 36.47], [2.39, 0.01, 36.47], [4.33, 0.98, 34.67], [3.36, 7.76, 34.54], [5.3, 8.74, 32.58], [2.39, 0.01, 32.58], [4.35, 0.99, 30.62], [3.32, 7.76, 30.65], [5.07, 8.55, 28.58], [2.4, 0.0, 28.64], [4.46, 1.0, 26.7], [3.19, 7.79, 26.61], [9.18, 0.98, 36.47], [6.27, 1.95, 36.47], [8.21, 2.92, 34.67], [7.24, 0.01, 34.54], [9.18, 0.98, 32.58], [6.27, 1.95, 32.58], [8.27, 2.95, 30.59], [7.24, 0.01, 30.47], [9.46, 1.18, 28.56], [6.25, 2.19, 28.69], [8.28, 2.9, 26.36], [7.26, 0.03, 27.53], [1.42, 6.8, 36.47], [8.21, 7.76, 36.47], [0.46, 8.74, 34.67], [9.18, 5.83, 34.54], [1.42, 6.8, 32.58], [8.21, 7.76, 32.58], [0.43, 8.73, 30.61], [9.19, 5.78, 30.62], [1.48, 6.76, 28.6], [8.21, 7.53, 28.68], [0.34, 8.7, 26.7], [9.22, 5.81, 26.89], [7.24, 4.86, 36.47], [4.33, 5.83, 36.47], [6.27, 6.8, 34.67], [5.3, 3.89, 34.54], [7.24, 4.86, 32.58], [4.33, 5.83, 32.58], [6.21, 6.75, 30.6], [5.28, 3.93, 30.63], [7.24, 4.86, 28.58], [4.2, 5.86, 28.53], [6.19, 6.82, 26.37], [5.26, 3.9, 26.89]], "relaxed_positions_A": [[3.8, 3.6, 6.73], [1.05, 1.24, 6.73], [2.42, 2.42, 7.71], [0.0, 9.69, 7.45], [3.6, 0.88, 8.4], [1.24, 3.97, 8.4], [1.32, 1.58, 9.42], [3.52, 3.27, 9.42], [2.42, 9.69, 10.23], [9.69, 2.42, 10.24], [0.84, 3.73, 11.09], [4.0, 1.12, 11.09], [1.58, 1.12, 12.0], [3.26, 3.72, 12.0], [0.0, 0.0, 12.87], [2.42, 2.42, 12.87], [1.12, 3.26, 13.73], [3.72, 1.58, 13.73], [3.72, 4.01, 14.62], [1.12, 0.84, 14.62], [0.0, 2.42, 15.48], [2.42, 0.0, 15.48], [3.26, 1.3, 16.34], [1.58, 3.54, 16.34], [4.01, 3.54, 17.23], [0.84, 1.3, 17.23], [2.42, 2.42, 18.09], [0.0, 0.0, 18.09], [3.54, 0.84, 18.95], [1.29, 4.01, 18.98], [1.32, 1.61, 19.89], [3.52, 3.26, 19.93], [2.42, 0.0, 20.77], [0.06, 2.55, 20.71], [0.86, 3.83, 21.66], [4.05, 1.02, 21.51], [1.66, 1.18, 22.6], [3.27, 3.57, 22.89], [9.67, 0.2, 23.14], [2.47, 2.19, 24.02], [0.2, 4.3, 25.07], [4.06, 1.22, 24.26], [3.8, 8.45, 6.73], [1.05, 6.09, 6.73], [2.42, 7.27, 7.71], [0.0, 4.84, 7.45], [3.6, 5.72, 8.4], [1.24, 8.81, 8.4], [1.32, 6.42, 9.42], [3.52, 8.11, 9.42], [2.42, 4.84, 10.23], [9.69, 7.27, 10.24], [0.84, 8.58, 11.09], [4.0, 5.96, 11.09], [1.58, 5.97, 12.0], [3.26, 8.57, 12.0], [0.0, 4.85, 12.87], [2.42, 7.27, 12.87], [1.12, 8.11, 13.73], [3.72, 6.43, 13.73], [3.72, 8.85, 14.62], [1.12, 5.68, 14.62], [0.0, 7.27, 15.48], [2.42, 4.85, 15.48], [3.26, 6.15, 16.34], [1.58, 8.39, 16.34], [4.01, 8.39, 17.23], [0.84, 6.15, 17.23], [2.42, 7.27, 18.09], [0.0, 4.85, 18.09], [3.56, 5.68, 18.98], [1.29, 8.84, 18.95], [1.34, 6.42, 19.96], [3.53, 8.09, 19.89], [2.44, 4.82, 20.82], [9.7, 7.33, 20.68], [0.78, 8.67, 21.51], [3.97, 5.89, 21.66], [1.58, 6.14, 23.04], [3.17, 8.53, 22.62], [9.58, 5.11, 23.35], [2.36, 7.56, 24.08], [0.76, 8.52, 24.28], [4.57, 5.39, 25.04], [8.64, 3.6, 6.73], [5.89, 1.24, 6.73], [7.27, 2.42, 7.71], [4.85, 9.69, 7.45], [8.45, 0.88, 8.4], [6.09, 3.97, 8.4], [6.17, 1.58, 9.42], [8.37, 3.27, 9.42], [7.27, 9.69, 10.23], [4.85, 2.42, 10.24], [5.69, 3.73, 11.09], [8.85, 1.12, 11.09], [6.43, 1.12, 12.0], [8.11, 3.72, 12.0], [4.85, 0.0, 12.87], [7.27, 2.42, 12.87], [5.97, 3.26, 13.73], [8.57, 1.58, 13.73], [8.57, 4.01, 14.62], [5.97, 0.84, 14.62], [4.85, 2.42, 15.48], [7.27, 0.0, 15.48], [8.11, 1.3, 16.34], [6.43, 3.54, 16.34], [8.85, 3.54, 17.23], [5.68, 1.3, 17.23], [7.27, 2.42, 18.09], [4.85, 0.0, 18.09], [8.39, 0.84, 18.93], [6.14, 4.0, 18.95], [6.14, 1.57, 19.8], [8.43, 3.31, 19.82], [7.27, 9.69, 20.65], [4.84, 2.35, 20.69], [5.75, 3.59, 21.54], [8.81, 1.27, 21.49], [6.42, 1.06, 22.42], [8.16, 3.77, 22.43], [4.85, 9.51, 23.14], [7.31, 2.4, 23.19], [6.24, 3.28, 24.25], [8.51, 1.55, 24.18], [8.64, 8.45, 6.73], [5.89, 6.09, 6.73], [7.27, 7.27, 7.71], [4.85, 4.84, 7.45], [8.45, 5.72, 8.4], [6.09, 8.81, 8.4], [6.17, 6.42, 9.42], [8.37, 8.11, 9.42], [7.27, 4.84, 10.23], [4.85, 7.27, 10.24], [5.69, 8.58, 11.09], [8.85, 5.96, 11.09], [6.43, 5.97, 12.0], [8.11, 8.57, 12.0], [4.85, 4.85, 12.87], [7.27, 7.27, 12.87], [5.97, 8.11, 13.73], [8.57, 6.43, 13.73], [8.57, 8.85, 14.62], [5.97, 5.68, 14.62], [4.85, 7.27, 15.48], [7.27, 4.85, 15.48], [8.11, 6.15, 16.34], [6.43, 8.39, 16.34], [8.85, 8.39, 17.23], [5.68, 6.15, 17.23], [7.27, 7.27, 18.09], [4.85, 4.85, 18.09], [8.41, 5.7, 18.95], [6.15, 8.85, 18.93], [6.11, 6.39, 19.82], [8.39, 8.13, 19.8], [7.27, 4.85, 20.7], [4.79, 7.15, 20.71], [5.72, 8.44, 21.49], [8.79, 6.11, 21.55], [6.37, 5.94, 22.43], [8.1, 8.65, 22.42], [4.94, 4.61, 23.32], [7.22, 7.32, 23.19], [6.01, 8.16, 24.18], [8.28, 6.43, 24.26], [3.36, 2.93, 36.47], [0.45, 3.89, 36.47], [2.39, 4.86, 34.67], [1.42, 1.95, 34.54], [3.36, 2.93, 32.57], [0.45, 3.89, 32.57], [2.39, 4.87, 30.63], [1.47, 1.95, 30.64], [3.28, 2.94, 28.54], [0.56, 3.9, 28.55], [2.39, 4.86, 26.28], [1.64, 1.91, 26.42], [5.3, 8.74, 36.47], [2.39, 0.02, 36.47], [4.33, 0.99, 34.67], [3.36, 7.77, 34.54], [5.3, 8.74, 32.57], [2.39, 0.02, 32.57], [4.34, 0.97, 30.59], [3.31, 7.78, 30.64], [4.96, 8.53, 28.48], [2.4, 0.02, 28.48], [4.48, 1.05, 26.63], [3.17, 7.82, 26.45], [9.17, 0.99, 36.47], [6.27, 1.96, 36.47], [8.21, 2.93, 34.67], [7.23, 0.02, 34.54], [9.17, 0.99, 32.57], [6.27, 1.96, 32.57], [8.24, 2.93, 30.6], [7.23, 0.02, 30.6], [9.53, 1.21, 28.47], [6.2, 2.25, 28.65], [8.33, 2.91, 26.39], [7.25, 0.03, 27.73], [1.42, 6.8, 36.47], [8.2, 7.77, 36.47], [0.45, 8.74, 34.67], [9.17, 5.83, 34.54], [1.42, 6.8, 32.57], [8.2, 7.77, 32.57], [0.43, 8.76, 30.59], [9.19, 5.8, 30.66], [1.49, 6.79, 28.54], [8.26, 7.48, 28.65], [0.3, 8.67, 26.64], [9.2, 5.8, 26.84], [7.23, 4.86, 36.47], [4.33, 5.83, 36.47], [6.27, 6.8, 34.67], [5.3, 3.89, 34.54], [7.24, 4.87, 32.57], [4.33, 5.83, 32.57], [6.23, 6.79, 30.61], [5.28, 3.92, 30.66], [7.23, 4.86, 28.56], [4.22, 5.83, 28.54], [6.13, 6.81, 26.39], [5.27, 3.93, 26.84]], "largest_force_eV_per_A": 0.067}, "notes_on_the_results": {"warnings": ["The joined cell has rearranged, moving an atom of O in HfGeO₄ by 1.6 Å, and another search could end elsewhere.", "The crystals have begun to react or mix, and the values include that. These atoms have lost at least half of their shortest bonds to their own crystal, and are bonded to the other: 2 O of HfGeO₄ (from Ge to La)."]}, "run_times": ["structure search with the learned potential PET-MAD and D3 (228 atoms): 731 s on 16 vCPUs (AMD EPYC).", "r²SCAN+rVV10 potentials and edges of a bulk crystal in our DFT code (12 atoms): 6 s on 16 vCPUs (AMD EPYC).", "HSE06 band edges of a bulk crystal in our DFT code (12 atoms): 11 s on 16 vCPUs (AMD EPYC).", "r²SCAN+rVV10 relaxation of a slab in our DFT code, 5 runs (60 to 228 atoms): 33 to 2,583 s each on 16 vCPUs (AMD EPYC, Intel Xeon).", "r²SCAN+rVV10 single point of a slab in our DFT code, 2 runs (228 atoms): 521 to 561 s each on 60 vCPUs (Intel Xeon).", "r²SCAN+rVV10 single point of a slab in our DFT code, 3 runs (60 to 168 atoms): 32 to 341 s each on 16 vCPUs (AMD EPYC)."]}